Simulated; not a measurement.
{"series": "Adsorption of C4F6 on β-Si₃N₄(0001)", "what_changes": "how the surface is ended", "about": "These values are gathered from the members' own records, and the series may have further members that aren't given here. A pair of members is compared in the methods that have both. The methods disagree on it if two put it in opposite orders, each by more than any stated margin, and it's otherwise too close to tell if one is within that margin. Signs are counted likewise. A percentage is null where the mean size is within the margin. Agreement between methods doesn't show that they're right.", "quantities": [{"quantity": "adsorption energy, in eV", "methods_and_checks": ["Plane-wave PAW DFT, with one adsorbate in a periodic slab's cell. A learned potential proposed the poses, r²SCAN+rVV10 relaxed the best, and the other functionals took its lowest structure, which they relaxed again on metals and left as it was elsewhere, so another form may be lower in them. Each value is for the lowest structure found in which the adsorbate stays whole, counted from the clean slab and the free adsorbate, and is negative for binding. A member that reacted in every start, or in effect in its lowest structure, is missing. Reactions weren't searched for and no barrier was calculated, so a member with no remark on a lower product may be only metastable too. Members can also differ in their cell, as each one's coverage shows, and unlike surfaces in their slab's thickness and in how fully they're ended."], "members": [{"member": "bare β-Si₃N₄(0001)", "note": "0.7 per nm²; C bonded to the surface's N at 1.43 Å; counted from a metastable form of the clean slab; the search also met a lower product of a reaction, at -7.96 eV in r²SCAN+rVV10; its class is unchecked against measurements", "r²SCAN+rVV10": -3.08, "rev-vdW-DF2": -2.68, "RPBE-D3": -2.18, "HSE06-D3": -2.98, "ωB97M-V": -3.21}, {"member": "β-Si₃N₄(0001) with 6.0 F and 6.0 NH per nm²", "note": "0.7 per nm²; no bond to the surface; its class is unchecked against measurements", "r²SCAN+rVV10": -0.52, "rev-vdW-DF2": -0.38, "RPBE-D3": -0.35, "HSE06-D3": -0.41, "ωB97M-V": -0.51}, {"member": "β-Si₃N₄(0001) with 6.0 NH₂ and 6.0 NH per nm²", "note": "0.7 per nm²; no bond to the surface; its class is unchecked against measurements", "r²SCAN+rVV10": -0.44, "rev-vdW-DF2": -0.33, "RPBE-D3": -0.33, "HSE06-D3": -0.36, "ωB97M-V": -0.43}, {"member": "β-Si₃N₄(0001) with 6.0 OH and 6.0 NH per nm²", "note": "0.7 per nm²; no bond to the surface; counted from a metastable form of the clean slab; its class is unchecked against measurements", "r²SCAN+rVV10": -0.56, "rev-vdW-DF2": -0.4, "RPBE-D3": -0.35, "HSE06-D3": -0.43, "ωB97M-V": -0.57}], "agreement": {"margin": 0.05, "all methods": {"on_each_member's_sign": {"agree": 4, "disagree": 0}, "on_each_pair's_order": {"agree": 3, "disagree": 0, "too_close_to_tell": 3}}, "rev-vdW-DF2 against r²SCAN+rVV10": {"on_each_member's_sign": {"agree": 4, "disagree": 0}, "on_each_pair's_order": {"agree": 4, "disagree": 0, "too_close_to_tell": 2}, "mean_difference": 0.202, "mean_absolute_difference_as_percent_of_the_mean_size": 17.6, "mean_absolute_difference_in_changes_between_members_as_percent_of_their_mean_size": 11.2}, "RPBE-D3 against r²SCAN+rVV10": {"on_each_member's_sign": {"agree": 4, "disagree": 0}, "on_each_pair's_order": {"agree": 3, "disagree": 0, "too_close_to_tell": 3}, "mean_difference": 0.348, "mean_absolute_difference_as_percent_of_the_mean_size": 30.2, "mean_absolute_difference_in_changes_between_members_as_percent_of_their_mean_size": 30.3}, "HSE06-D3 against r²SCAN+rVV10": {"on_each_member's_sign": {"agree": 4, "disagree": 0}, "on_each_pair's_order": {"agree": 4, "disagree": 0, "too_close_to_tell": 2}, "mean_difference": 0.105, "mean_absolute_difference_as_percent_of_the_mean_size": 9.1, "mean_absolute_difference_in_changes_between_members_as_percent_of_their_mean_size": 2.0}, "ωB97M-V against r²SCAN+rVV10": {"on_each_member's_sign": {"agree": 4, "disagree": 0}, "on_each_pair's_order": {"agree": 5, "disagree": 0, "too_close_to_tell": 1}, "mean_difference": -0.03, "mean_absolute_difference_as_percent_of_the_mean_size": 3.5, "mean_absolute_difference_in_changes_between_members_as_percent_of_their_mean_size": 5.5}}}]}